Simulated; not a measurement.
{"material": "Cmcm NiB(010) on P2₁/c As₂S₃(010)", "family": "metals on semiconductors and insulators", "design": {"substrate": "As2S3", "film": "NiB", "fit": 1}, "method": "One abrupt interface between two stoichiometric slabs in vacuum, at 0 K, with the film strained to the substrate. Indices are on the axes of each space group's standard setting. Each crystal was relaxed beforehand in r²SCAN+rVV10 in VASP. The learned potential PET-MAD ranked its faces and endings, and with D3 chose the arrangement, and but for magnetic metals and some other magnets set the film's thinning and inner displacements and each slab's far face, which DFT holds as they are. r²SCAN+rVV10 in our DFT code (PAW, 480 eV, dipole correction) relaxed up to 6 Å on each side of the interface, and the same atoms of each slab alone, for up to three pairs of endings. The values are those of the pair with the highest work of separation less the cost of its two cuts, which is the potential's less what the bare slabs gain in DFT. Band edges are those of the unstrained bulk crystals in HSE06, plus any spin–orbit shift from r²SCAN in VASP, lined up by the atoms' potentials in each slab's middle, and followed to the interface along any field there.", "check_against_measurements": {"summary": "The barriers were compared with published measurements on 249 pairs, whatever face was measured and with a pair's two barriers related by its measured gap, and were 0.45 eV off for electrons and 0.53 for holes (root mean square), with the largest misses on wide gaps. Their differences between two substrates under one metal beat predicting none, though for electrons only narrowly without the gaps of over 5 eV, but those between two metals on one substrate didn't: they were 0.44 eV off against 0.38, though 70% of those measured at 0.2 eV or more had the right sign. The works were compared with those of 62 pairs, mostly from liquid drops on ceramics or glass and then raised by 28% (the median by which the solid metals' calculated surface energies exceed their liquids' measured surface tensions), and were 0.76 J/m² too high on average, most of all on nitrides, SiC and diamond, and their differences were worse than predicting none (1.04 against 0.54 J/m²). The dipole is unchecked. Where two metals' barriers were calculated to differ by 0.65 eV or more, the measured difference was typically a third of that, so a ranking of metals is the calculation's, and may not hold in real contacts. The 25 electron barriers that were calculated at 0.6 eV or less, with 1.5 eV or more for holes, were 0.5 eV too low on average. About a fifth of the library was added after this comparison: most of its magnets, ordered alloys and semimetals, every crystal of over 24 atoms, and those with Pr, Nd or a noble gas. Eleven electron barriers with those metals, seven of them Cr's, were then 0.77 eV off, or 0.43 without Cr on BN, which was 2.2 eV too low. Three more were stopped unfinished.", "properties": {"electron barrier": {"bar": "missed, with an error in a change of substrate of 0.63 eV, against a bar of 0.40 and 1.31 for predicting no change", "least_change_taken_as_resolved": "0.65 eV"}, "hole barrier": {"bar": "missed, with an error in a change of substrate of 0.80 eV, against a bar of 0.40 and 1.71 for predicting no change", "least_change_taken_as_resolved": "0.8 eV"}}, "failed": {"a barrier's change between two metals on one substrate": "an error of 0.44 eV, against a bar of 0.40 and 0.38 for predicting no change", "work of separation": "an error in a change of 1.04 J/m², against a bar of 0.45 and 0.54 for predicting no change"}}, "known_limit": "Against measurements of liquid metals on crystals with a gap, this method's works of separation did worse than predicting no change. They are those of ideal, clean faces, and can be many times the measured ones, above all on diamond, SiC and nitrides.", "warnings": ["Nothing tests how far the two crystals would react in time, or whether this interface could be grown. Other faces, endings or oxygen contents can give very different values."], "substrate": {"formula": "As2S3", "space_group": "P2_1/c", "lattice_lengths_A": [4.258, 9.609, 12.206], "face": "(010)", "cells_in_the_ending": 1, "outer_planes_before_relaxing": "S₂, As₂S at 0.9 Å, As₂S at 2.0 Å, S₂ at 2.7 Å", "on_the_relaxed_bare_face": "each element's outermost atom lies at a depth of 0.0 Å for S and 0.7 Å for As", "hse06_gap_eV": 2.7, "r2scan_rvv10_gap_without_spin_orbit_coupling_eV": 2.06, "spin_orbit_coupling_included": true, "bare_ionisation_energy_eV": 6.29, "bare_electron_affinity_eV": 3.59}, "film": {"formula": "NiB", "space_group": "Cmcm", "lattice_lengths_A": [2.908, 7.304, 2.959], "face": "(010)", "cells_in_the_ending": 1, "outer_planes_before_relaxing": "Ni, B at 0.6 Å, B at 1.6 Å, Ni at 2.1 Å", "on_the_relaxed_bare_face": "each element's outermost atom lies at a depth of 0.0 Å for Ni and 0.4 Å for B", "note": "The lattice lengths are the unstrained crystal's, and the bare levels the strained film's.", "bare_work_function_eV": 5.19}, "fit": "12 cells of NiB(010) on 2 of As₂S₃(010), with [100] along [100], in 97.7 Å² and 224 atoms; the film is strained by −2.2% and −3.2% in the plane and +2.6% along its normal", "values": {"electron_barrier_eV": 1.46, "hole_barrier_eV": 1.24, "work_of_separation_J_per_m2": 0.6, "shortest_distance_across_A": 2.28, "interface_dipole_eV": 0.13}, "standard_errors": {}, "definitions": {"electron_barrier_eV": "The substrate's conduction edge less the Fermi level.", "hole_barrier_eV": "The Fermi level less the substrate's valence edge.", "work_of_separation_J_per_m2": "The energy to part the interface into two relaxed slabs, with the film still strained.", "shortest_distance_across_A": "The shortest distance between an atom of the substrate and one of the film.", "interface_dipole_eV": "How far joining raises the film's levels against the substrate's, from where a common vacuum level puts them."}, "search": ["the learned potential PET-MAD, with D3's dispersion, relaxed 32 placings, and has a work of separation of 0.66 J/m² for this one", "As₂S₃ ends, before relaxing and in one cell of its face, in S₂, As₂S at 0.9 Å, As₂S at 2.0 Å, S₂ at 2.7 Å", "NiB ends, before relaxing and in one cell of its face, in Ni, B at 0.6 Å, B at 1.6 Å, Ni at 2.1 Å"], "other_endings": [], "bonding": "shortest distance across 2.28 Å (Ni–S, the film's atom first); contacts within 1.17 times their covalent radii and 0.7 Å of both atoms' shortest: Ni–S 4.1 per nm² at 2.28–2.45 Å, Ni–As 2.0 per nm² at 2.43–2.45 Å", "structure": {"cell_A": [[8.516, 0.0, 0.0], [-0.088, 11.472, 0.0], [0.0, 0.0, 43.2]], "symbols": "S S As As S S As As S S S S As As S S As As S S S S As As S S As As S S S S As As S S As As S S S S As As S S As As S S S S As As S S As As S S S S As As S S As As S S S S As As S S As As S S Ni B B Ni Ni B B Ni Ni B B Ni Ni B B Ni Ni B B Ni Ni B B Ni Ni B B Ni Ni B B Ni Ni B B Ni Ni B B Ni Ni B B Ni Ni B B Ni Ni B B Ni Ni B B Ni Ni B B Ni Ni B B Ni Ni B B Ni Ni B B Ni Ni B B Ni Ni B B Ni Ni B B Ni Ni B B Ni Ni B B Ni Ni B B Ni Ni B B Ni Ni B B Ni Ni B B Ni Ni B B Ni Ni B B Ni Ni B B Ni Ni B B Ni Ni B B Ni Ni B B Ni Ni B B Ni Ni B B Ni Ni B B Ni", "substrate_atoms": 80, "positions_from_the_learned_potential_A": [[0.11, 9.72, 7.16], [0.16, 4.65, 7.25], [1.6, 11.31, 7.83], [1.66, 3.08, 7.93], [2.47, 7.18, 8.16], [0.38, 1.44, 8.88], [3.75, 8.82, 9.13], [3.77, 5.61, 9.19], [2.23, 10.38, 9.78], [2.28, 4.01, 9.91], [2.02, 7.48, 11.96], [2.08, 1.14, 12.14], [0.55, 5.89, 12.69], [0.57, 2.69, 12.82], [3.93, 10.07, 12.96], [1.84, 4.33, 13.8], [2.65, 8.43, 13.94], [2.72, 0.15, 14.06], [4.16, 6.88, 14.61], [4.2, 1.75, 14.79], [-0.03, 9.72, 16.77], [0.0, 4.6, 16.95], [1.45, 11.32, 17.5], [1.51, 3.04, 17.62], [2.33, 7.14, 17.77], [0.24, 1.4, 18.6], [3.6, 8.78, 18.74], [3.62, 5.58, 18.87], [2.09, 10.33, 19.42], [2.14, 3.99, 19.6], [1.79, 7.68, 21.72], [1.82, 1.05, 21.8], [0.44, 5.95, 22.16], [0.46, 2.78, 22.2], [3.63, 10.12, 23.13], [1.87, 4.39, 23.04], [2.31, 8.43, 23.88], [2.35, 0.29, 23.92], [3.91, 6.87, 24.38], [3.92, 1.89, 24.4], [4.37, 9.72, 7.16], [4.42, 4.65, 7.25], [5.86, 11.31, 7.83], [5.92, 3.08, 7.93], [6.73, 7.18, 8.16], [4.64, 1.44, 8.88], [8.01, 8.82, 9.13], [8.03, 5.61, 9.19], [6.49, 10.38, 9.78], [6.54, 4.01, 9.91], [6.28, 7.48, 11.96], [6.34, 1.14, 12.14], [4.81, 5.89, 12.69], [4.83, 2.69, 12.82], [8.18, 10.07, 12.96], [6.1, 4.33, 13.8], [6.91, 8.43, 13.94], [6.98, 0.15, 14.06], [8.42, 6.88, 14.61], [8.46, 1.75, 14.79], [4.23, 9.72, 16.77], [4.26, 4.6, 16.95], [5.7, 11.32, 17.5], [5.77, 3.04, 17.62], [6.59, 7.14, 17.77], [4.5, 1.4, 18.6], [7.86, 8.78, 18.74], [7.88, 5.58, 18.87], [6.35, 10.33, 19.42], [6.4, 3.99, 19.6], [6.13, 7.68, 21.98], [6.19, 1.02, 22.08], [4.65, 6.04, 22.3], [4.68, 2.66, 22.32], [8.1, 10.1, 23.18], [5.88, 4.37, 23.26], [6.95, 8.35, 24.14], [7.03, 0.37, 24.17], [8.37, 6.51, 24.33], [8.39, 2.25, 24.38], [6.63, 7.21, 36.04], [5.22, 5.78, 35.6], [5.21, 7.21, 34.54], [3.8, 5.78, 33.93], [5.21, 7.21, 32.41], [3.8, 5.78, 31.84], [3.79, 7.21, 30.81], [5.21, 5.77, 30.23], [6.62, 7.21, 28.72], [5.2, 5.77, 28.07], [5.24, 7.21, 27.1], [3.79, 5.87, 26.49], [6.65, 4.34, 36.04], [5.24, 2.91, 35.6], [5.23, 4.34, 34.54], [3.82, 2.91, 33.93], [5.23, 4.34, 32.41], [3.82, 2.91, 31.84], [3.81, 4.34, 30.8], [5.23, 2.92, 30.23], [6.64, 4.35, 28.73], [5.23, 2.93, 28.08], [5.19, 4.35, 27.02], [3.82, 2.84, 26.5], [6.67, 1.48, 36.04], [5.26, 0.04, 35.6], [5.25, 1.48, 34.54], [3.84, 0.04, 33.93], [5.25, 1.48, 32.41], [3.84, 0.04, 31.84], [3.83, 1.48, 30.81], [5.26, 0.04, 30.23], [6.67, 1.47, 28.72], [5.26, 0.04, 28.1], [5.28, 1.48, 27.11], [3.84, 0.04, 26.6], [6.61, 10.08, 36.04], [5.2, 8.65, 35.6], [5.19, 10.08, 34.54], [3.78, 8.64, 33.93], [5.18, 10.08, 32.41], [3.78, 8.64, 31.84], [3.77, 10.08, 30.81], [5.2, 8.64, 30.23], [6.61, 10.08, 28.71], [5.2, 8.65, 28.09], [5.19, 10.08, 27.06], [3.76, 8.65, 26.59], [0.95, 7.21, 36.04], [8.06, 5.78, 35.6], [8.05, 7.21, 34.54], [6.64, 5.78, 33.93], [8.05, 7.21, 32.41], [6.64, 5.78, 31.84], [6.62, 7.21, 30.81], [8.06, 5.77, 30.23], [0.95, 7.21, 28.72], [8.06, 5.78, 28.11], [8.03, 7.23, 27.13], [6.64, 5.74, 26.6], [0.97, 4.34, 36.04], [8.08, 2.91, 35.6], [8.07, 4.34, 34.54], [6.66, 2.91, 33.93], [8.07, 4.34, 32.41], [6.66, 2.91, 31.84], [6.64, 4.34, 30.81], [8.08, 2.91, 30.23], [0.98, 4.34, 28.7], [8.08, 2.91, 28.11], [8.09, 4.35, 27.1], [6.66, 2.95, 26.6], [1.0, 1.48, 36.04], [8.1, 0.04, 35.6], [8.09, 1.48, 34.54], [6.68, 0.04, 33.93], [8.09, 1.48, 32.41], [6.68, 0.04, 31.84], [6.67, 1.48, 30.81], [8.1, 0.04, 30.24], [1.0, 1.48, 28.72], [8.1, 0.03, 28.1], [8.08, 1.46, 27.14], [6.68, 0.05, 26.54], [0.93, 10.08, 36.04], [8.04, 8.65, 35.6], [8.02, 10.08, 34.54], [6.62, 8.64, 33.93], [8.02, 10.08, 32.41], [6.62, 8.64, 31.84], [6.6, 10.08, 30.81], [8.03, 8.65, 30.24], [0.93, 10.08, 28.73], [8.04, 8.66, 28.11], [8.02, 10.08, 27.06], [6.62, 8.64, 26.54], [3.79, 7.21, 36.04], [2.38, 5.78, 35.6], [2.37, 7.21, 34.54], [0.96, 5.78, 33.93], [2.37, 7.21, 32.41], [0.96, 5.78, 31.84], [0.95, 7.21, 30.81], [2.38, 5.77, 30.23], [3.79, 7.2, 28.7], [2.37, 5.77, 28.04], [2.35, 7.23, 27.09], [0.93, 5.82, 26.54], [3.81, 4.34, 36.04], [2.4, 2.91, 35.6], [2.39, 4.34, 34.54], [0.98, 2.91, 33.93], [2.39, 4.34, 32.41], [0.98, 2.91, 31.84], [0.97, 4.34, 30.81], [2.4, 2.92, 30.23], [3.79, 4.34, 28.67], [2.39, 2.92, 28.04], [2.38, 4.35, 27.0], [0.95, 2.86, 26.53], [3.83, 1.48, 36.04], [2.43, 0.04, 35.6], [2.41, 1.48, 34.54], [1.0, 0.04, 33.93], [2.41, 1.48, 32.41], [1.01, 0.04, 31.84], [1.0, 1.48, 30.81], [2.43, 0.05, 30.24], [3.83, 1.49, 28.71], [2.43, 0.03, 28.12], [2.4, 1.46, 27.1], [1.03, 0.01, 26.59], [3.77, 10.08, 36.04], [2.36, 8.65, 35.6], [2.35, 10.08, 34.54], [0.94, 8.64, 33.93], [2.35, 10.08, 32.41], [0.94, 8.64, 31.84], [0.93, 10.08, 30.81], [2.36, 8.64, 30.24], [3.77, 10.07, 28.73], [2.36, 8.65, 28.12], [2.36, 10.08, 27.06], [0.95, 8.68, 26.59]], "relaxed_positions_A": [[0.11, 9.72, 7.16], [0.16, 4.65, 7.25], [1.6, 11.31, 7.83], [1.66, 3.08, 7.93], [2.47, 7.18, 8.16], [0.38, 1.44, 8.88], [3.75, 8.82, 9.13], [3.77, 5.61, 9.19], [2.23, 10.38, 9.78], [2.28, 4.01, 9.91], [2.02, 7.48, 11.96], [2.08, 1.14, 12.14], [0.55, 5.89, 12.69], [0.57, 2.69, 12.82], [3.93, 10.07, 12.96], [1.84, 4.33, 13.8], [2.65, 8.43, 13.94], [2.72, 0.15, 14.06], [4.16, 6.88, 14.61], [4.2, 1.75, 14.79], [-0.03, 9.72, 16.77], [0.0, 4.6, 16.95], [1.45, 11.32, 17.5], [1.51, 3.04, 17.62], [2.33, 7.14, 17.77], [0.24, 1.4, 18.6], [3.6, 8.78, 18.74], [3.62, 5.58, 18.87], [2.09, 10.33, 19.42], [2.14, 3.99, 19.6], [1.88, 7.68, 21.73], [1.9, 1.08, 21.81], [0.52, 5.96, 22.18], [0.53, 2.79, 22.21], [3.71, 10.13, 23.16], [1.91, 4.39, 23.09], [2.37, 8.43, 23.9], [2.41, 0.31, 23.93], [4.02, 6.89, 24.4], [4.05, 1.86, 24.44], [4.37, 9.72, 7.16], [4.42, 4.65, 7.25], [5.86, 11.31, 7.83], [5.92, 3.08, 7.93], [6.73, 7.18, 8.16], [4.64, 1.44, 8.88], [8.01, 8.82, 9.13], [8.03, 5.61, 9.19], [6.49, 10.38, 9.78], [6.54, 4.01, 9.91], [6.28, 7.48, 11.96], [6.34, 1.14, 12.14], [4.81, 5.89, 12.69], [4.83, 2.69, 12.82], [8.18, 10.07, 12.96], [6.1, 4.33, 13.8], [6.91, 8.43, 13.94], [6.98, 0.15, 14.06], [8.42, 6.88, 14.61], [8.46, 1.75, 14.79], [4.23, 9.72, 16.77], [4.26, 4.6, 16.95], [5.7, 11.32, 17.5], [5.77, 3.04, 17.62], [6.59, 7.14, 17.77], [4.5, 1.4, 18.6], [7.86, 8.78, 18.74], [7.88, 5.58, 18.87], [6.35, 10.33, 19.42], [6.4, 3.99, 19.6], [6.27, 7.61, 21.89], [6.31, 1.1, 22.0], [4.77, 6.03, 22.25], [4.78, 2.68, 22.3], [8.11, 10.12, 23.19], [5.99, 4.37, 23.26], [6.92, 8.37, 24.18], [6.99, 0.37, 24.18], [8.41, 6.54, 24.38], [8.42, 2.24, 24.42], [6.63, 7.24, 36.09], [5.23, 5.8, 35.65], [5.21, 7.24, 34.59], [3.8, 5.8, 33.97], [5.21, 7.24, 32.46], [3.81, 5.8, 31.88], [3.79, 7.23, 30.85], [5.21, 5.79, 30.26], [6.63, 7.24, 28.77], [5.21, 5.79, 28.09], [5.25, 7.24, 27.13], [3.8, 5.87, 26.45], [6.66, 4.37, 36.09], [5.25, 2.94, 35.65], [5.24, 4.37, 34.59], [3.83, 2.94, 33.97], [5.23, 4.37, 32.46], [3.83, 2.93, 31.88], [3.81, 4.37, 30.84], [5.23, 2.95, 30.26], [6.64, 4.37, 28.76], [5.23, 2.95, 28.09], [5.19, 4.37, 27.03], [3.83, 2.87, 26.46], [6.68, 1.5, 36.09], [5.27, 0.07, 35.65], [5.26, 1.5, 34.59], [3.85, 0.07, 33.97], [5.26, 1.5, 32.46], [3.85, 0.07, 31.88], [3.84, 1.5, 30.85], [5.27, 0.07, 30.27], [6.67, 1.5, 28.78], [5.27, 0.06, 28.13], [5.29, 1.5, 27.14], [3.84, 0.08, 26.64], [6.61, 10.11, 36.09], [5.2, 8.67, 35.65], [5.19, 10.11, 34.59], [3.78, 8.67, 33.97], [5.19, 10.1, 32.46], [3.78, 8.67, 31.88], [3.77, 10.1, 30.86], [5.2, 8.67, 30.27], [6.61, 10.1, 28.75], [5.2, 8.67, 28.12], [5.19, 10.1, 27.07], [3.77, 8.65, 26.62], [0.96, 7.24, 36.09], [8.06, 5.8, 35.65], [8.05, 7.24, 34.59], [6.64, 5.8, 33.97], [8.05, 7.24, 32.46], [6.64, 5.8, 31.88], [6.63, 7.23, 30.86], [8.07, 5.8, 30.26], [0.96, 7.22, 28.76], [8.07, 5.8, 28.13], [8.04, 7.25, 27.15], [6.65, 5.77, 26.61], [0.98, 4.37, 36.09], [8.09, 2.94, 35.65], [8.07, 4.37, 34.59], [6.67, 2.94, 33.97], [8.07, 4.37, 32.46], [6.67, 2.93, 31.88], [6.65, 4.37, 30.85], [8.09, 2.94, 30.26], [0.99, 4.37, 28.72], [8.09, 2.94, 28.13], [8.09, 4.37, 27.12], [6.66, 2.97, 26.6], [1.0, 1.5, 36.09], [8.11, 0.07, 35.65], [8.1, 1.5, 34.59], [6.69, 0.07, 33.97], [8.1, 1.5, 32.46], [6.69, 0.07, 31.88], [6.67, 1.5, 30.86], [8.11, 0.06, 30.27], [1.01, 1.51, 28.76], [8.12, 0.06, 28.15], [8.08, 1.49, 27.16], [6.72, 0.07, 26.6], [0.94, 10.11, 36.09], [8.04, 8.67, 35.65], [8.03, 10.11, 34.59], [6.62, 8.67, 33.97], [8.03, 10.1, 32.46], [6.62, 8.67, 31.88], [6.61, 10.1, 30.85], [8.04, 8.67, 30.27], [0.95, 10.1, 28.78], [8.05, 8.68, 28.15], [8.04, 10.1, 27.1], [6.66, 8.67, 26.58], [3.8, 7.24, 36.09], [2.39, 5.8, 35.65], [2.38, 7.24, 34.59], [0.97, 5.8, 33.97], [2.37, 7.24, 32.46], [0.97, 5.8, 31.88], [0.96, 7.23, 30.85], [2.39, 5.79, 30.26], [3.79, 7.21, 28.74], [2.37, 5.78, 28.04], [2.36, 7.24, 27.11], [0.91, 5.85, 26.49], [3.82, 4.37, 36.09], [2.41, 2.94, 35.65], [2.4, 4.37, 34.59], [0.99, 2.94, 33.97], [2.4, 4.37, 32.46], [0.99, 2.93, 31.88], [0.98, 4.37, 30.85], [2.41, 2.94, 30.26], [3.8, 4.37, 28.69], [2.39, 2.96, 28.04], [2.38, 4.37, 26.99], [0.94, 2.89, 26.49], [3.84, 1.5, 36.09], [2.43, 0.07, 35.65], [2.42, 1.5, 34.59], [1.01, 0.07, 33.97], [2.42, 1.5, 32.46], [1.01, 0.07, 31.88], [1.0, 1.5, 30.85], [2.44, 0.08, 30.27], [3.84, 1.52, 28.75], [2.44, 0.07, 28.16], [2.4, 1.5, 27.12], [1.05, 0.04, 26.64], [3.77, 10.11, 36.09], [2.36, 8.67, 35.65], [2.35, 10.11, 34.59], [0.94, 8.67, 33.97], [2.35, 10.1, 32.46], [0.94, 8.67, 31.88], [0.94, 10.1, 30.86], [2.37, 8.66, 30.27], [3.77, 10.1, 28.77], [2.37, 8.67, 28.15], [2.38, 10.1, 27.1], [0.97, 8.69, 26.63]], "largest_force_eV_per_A": 0.062}, "run_times": ["structure search with the learned potential PET-MAD and D3 (224 atoms): 488 s on 16 vCPUs (AMD EPYC).", "r²SCAN+rVV10 potentials and edges of a bulk crystal in our DFT code (20 atoms): 8 s on 16 vCPUs (AMD EPYC).", "HSE06 band edges of a bulk crystal in our DFT code (20 atoms): 20 s on 16 vCPUs (AMD EPYC).", "r²SCAN+rVV10 relaxation of a slab in our DFT code, 3 runs (80 to 224 atoms): 70 to 1,625 s each on 16 vCPUs (AMD EPYC, Intel Xeon).", "r²SCAN+rVV10 single point of a slab in our DFT code (224 atoms): 330 s on 60 vCPUs (Intel Xeon).", "r²SCAN+rVV10 single point of a slab in our DFT code, 2 runs (80 to 144 atoms): 94 to 96 s each on 16 vCPUs (Intel Xeon)."]}